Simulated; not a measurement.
{"formula": "Fr4KP4", "space_group": "Cm", "property": "effective masses", "method": {"name": "r²SCAN+rVV10 without spin–orbit coupling or phonons, as the bare bands' conductivity masses, averaged over each edge's carriers at 300 K", "program": "The DFT code and BoltzTraP2 26.3.1", "known_error": "We have no test on magnets, whose masses depend strongly on the functional."}, "notes": ["A carrier's mass is the harmonic mean over directions.", "The distance to the next band is the least at one k-point, among the states within 0.1 eV of the edge.", "The masses are averaged over magnetic domains.", "Spin–orbit coupling on its heavy atoms can change the masses markedly.", "The moments are held in their order, which a real crystal may have lost at 300 K. Another order, even of nearly the same energy, can halve or double a heavy mass.", "The remaining notes are on the crystal's structure and ground state.", "Nearly all the compounds of Fr from which the hull is built are copies of like elements' compounds, so a missing competing phase is likelier than usual.", "r²SCAN+rVV10 can choose the wrong magnetic order, or give one to a crystal that really has none."], "caution": "Some of these results are doubtful; see the notes after them.", "values": {"electron_mass_mₑ": 1.1, "electron_masses_by_direction_mₑ": {"at 6° from c": 0.45, "along b": 3.0, "at 6° from the normal to the bc plane": 5.8}, "electron_density_of_states_mass_mₑ": 2.0, "effective_density_of_conduction_states_at_300_K_per_cm3": 7e+19, "distance_to_the_next_conduction_band_of_its_spin_eV": 0.31, "hole_mass_mₑ": 1.6, "hole_masses_by_direction_mₑ": {"along c": 0.66, "along b": 2.9, "normal to the bc plane": 32}, "hole_density_of_states_mass_mₑ": 3.5, "effective_density_of_valence_states_at_300_K_per_cm3": 1.6e+20, "distance_to_the_next_valence_band_of_its_spin_eV": 0.56}, "structure": {"cell": {"a": 12.551, "b": 5.427, "c": 10.658, "beta": 114.59}, "sites": [["Fr", "2a", 0, 0, 0], ["Fr", "2a", 0.1048, 0, 0.4119], ["Fr", "2a", 0.2445, 0, 0.833], ["Fr", "2a", 0.486, 0, 0.654], ["K", "2a", 0.3368, 0, 0.2429], ["P", "2a", 0.6605, 0, 0.2266], ["P", "2a", 0.7178, 0, 0.0588], ["P", "2a", 0.7814, 0, 0.6119], ["P", "2a", 0.8176, 0, 0.4284]], "relaxed_in": "r²SCAN+rVV10", "starting_structure": "a guess, made by putting other elements into another crystal's structure, with its cell estimated from like compounds, by learned potentials and a fit to DFT's volumes"}, "ground_state": {"method": "r²SCAN+rVV10", "program": "dft", "energy_above_hull_meV_per_atom": 14, "magnetic_order": "antiferromagnetic"}, "notes_on_the_results": {"notes": ["The gap of these bands, 0.20 eV, is well under HSE06's, 0.55, so their edges may be other states than the real ones, or have other shapes.", "The magnetic cell is twice as large as the crystal's primitive cell. That folds the bands, so the next band can be the same one, brought from another wavevector.", "The remaining notes are on the crystal's structure and ground state.", "In r²SCAN+rVV10, a gap as narrow as this crystal's is often half the real one, or less."]}, "run_times": {"this_property": ["r²SCAN+rVV10 single point with band energies, 6 runs (18 atoms, 144 k-points, spin-polarised): from 8.8 min (bands at 50 k-points) to 22 min (bands at 266 k-points) on 16 vCPUs (Intel Xeon), summing to 90 min.", "BoltzTraP2, band interpolation and Boltzmann transport (18 atoms, 8 bands, 633 irreducible k-points): 24 s on 4 vCPUs (Intel Xeon).", "Together these used 24 vCPU-hours."]}}